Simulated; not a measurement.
{"material": "amorphous Al₆₉Si₃₁ oxide", "family": "silicate, aluminate and oxynitride glasses", "design": {"Al": 69, "Mg": 0, "Sr": 0, "La": 0, "Y": 0, "Sc": 0, "Ta": 0, "Ti": 0, "nitrogen": 0}, "nominal_atomic_percent": {"Al": 25.99, "Si": 11.68, "O": 62.34}, "method": "One small cell of this glass, which a learned potential quenched from the melt. r²SCAN in the DFT code relaxed the atoms without spin, in a cell whose volume the potential had set, and HSE06 was run on the result. A gap lies between a cell's highest filled and lowest empty levels at Γ, so tail and defect states count. The formation energy is from the elements' crystals and O₂ and N₂ molecules, with no correction. The quench is many orders of magnitude faster than any real melt's, and the glass has no hydrogen or pores, so a deposited film may be denser or lighter. This composition may crystallise or unmix when it is really melted.", "check_against_measurements": "None of these values has been checked against measurements.", "atoms_in_the_cell": {"Al": 20, "O": 48, "Si": 9}, "shows_crystalline_order": false, "formation_energy_ev_per_atom": -3.042, "r2scan_gap_ev": 3.688, "hse06_gap_ev": 4.794, "relaxation": {"converged": true, "steps": 6, "energy_change_ev": -0.073, "largest_force_left_ev_per_angstrom": 0.033}, "structure_from_the_learned_potential": {"cubic_cell_side_angstrom": 9.868, "positions_angstrom": {"Al": [[9.601, 2.171, 9.728], [9.12, 8.815, 4.483], [9.857, 7.421, 2.211], [7.251, 9.684, 2.727], [4.869, 9.192, 1.07], [1.737, 0.762, 4.379], [0.677, 9.128, 9.381], [0.945, 4.247, 1.789], [3.277, 3.919, 0.334], [0.125, 4.495, 7.415], [6.287, 5.457, 8.39], [8.489, 1.456, 5.174], [6.815, 5.181, 3.436], [7.659, 6.306, 5.708], [0.781, 6.223, 0.037], [5.213, 7.738, 3.75], [9.465, 4.506, 4.709], [3.0, 9.18, 7.027], [0.502, 7.405, 6.959], [4.785, 4.558, 5.991]], "O": [[0.185, 3.325, 8.611], [1.768, 6.871, 5.89], [4.305, 7.56, 0.891], [2.435, 2.287, 4.575], [0.922, 7.873, 0.707], [6.802, 9.34, 7.539], [8.744, 5.003, 6.294], [1.675, 0.489, 2.674], [5.865, 6.445, 2.671], [4.801, 5.287, 7.553], [9.47, 3.05, 1.45], [6.233, 5.132, 5.095], [0.985, 0.888, 0.185], [5.733, 1.779, 8.358], [6.247, 7.803, 5.212], [4.717, 2.849, 6.315], [4.432, 8.208, 7.105], [5.558, 9.17, 2.761], [8.78, 2.871, 4.054], [7.032, 3.848, 2.397], [1.908, 4.999, 0.446], [7.641, 0.115, 4.456], [8.4, 5.783, 3.984], [3.442, 4.765, 4.887], [8.869, 8.916, 9.074], [0.121, 0.48, 5.043], [3.545, 7.38, 3.834], [8.975, 7.731, 5.892], [3.493, 3.075, 8.771], [1.449, 8.69, 7.849], [9.756, 5.784, 1.552], [8.53, 8.437, 2.731], [7.881, 2.12, 6.606], [7.747, 1.31, 2.046], [6.471, 9.446, 0.362], [6.423, 6.192, 0.077], [8.06, 1.442, 9.069], [1.01, 4.003, 5.929], [6.913, 6.785, 7.326], [2.511, 9.258, 5.258], [0.851, 7.877, 3.705], [1.102, 4.409, 3.56], [3.335, 0.896, 7.471], [7.248, 3.982, 8.429], [0.379, 6.127, 8.202], [4.468, 4.827, 1.155], [3.603, 0.497, 0.853], [2.299, 2.81, 1.439]], "Si": [[4.263, 2.172, 7.702], [6.0, 8.098, 6.848], [7.467, 9.668, 8.999], [2.175, 3.837, 4.762], [5.208, 6.241, 1.109], [7.153, 2.457, 7.986], [2.24, 1.159, 1.344], [8.178, 2.766, 2.471], [2.224, 7.719, 4.622]]}}, "structure_relaxed_by_dft": {"cubic_cell_side_angstrom": 9.868, "positions_angstrom": {"Al": [[9.59, 2.179, 9.733], [9.11, 8.835, 4.488], [9.846, 7.421, 2.213], [7.24, 9.694, 2.737], [4.851, 9.185, 1.066], [1.735, 0.775, 4.4], [0.663, 9.138, 9.377], [0.975, 4.246, 1.792], [3.299, 3.917, 0.309], [0.096, 4.476, 7.42], [6.296, 5.463, 8.406], [8.485, 1.474, 5.186], [6.802, 5.153, 3.443], [7.646, 6.296, 5.698], [0.8, 6.222, 0.037], [5.212, 7.729, 3.734], [9.475, 4.51, 4.709], [3.012, 9.156, 7.02], [0.506, 7.394, 6.952], [4.779, 4.548, 6.026]], "O": [[0.231, 3.313, 8.621], [1.784, 6.881, 5.892], [4.307, 7.55, 0.891], [2.448, 2.292, 4.585], [0.919, 7.878, 0.697], [6.797, 9.34, 7.521], [8.745, 5.01, 6.283], [1.644, 0.523, 2.689], [5.87, 6.434, 2.669], [4.812, 5.251, 7.595], [9.472, 3.065, 1.452], [6.228, 5.115, 5.103], [0.966, 0.893, 0.194], [5.737, 1.797, 8.368], [6.247, 7.801, 5.196], [4.703, 2.836, 6.312], [4.44, 8.181, 7.102], [5.552, 9.176, 2.757], [8.772, 2.879, 4.051], [7.023, 3.834, 2.379], [1.93, 5.006, 0.453], [7.644, 0.136, 4.455], [8.39, 5.776, 3.983], [3.429, 4.776, 4.927], [8.85, 8.924, 9.087], [0.117, 0.491, 5.062], [3.541, 7.375, 3.82], [8.985, 7.724, 5.88], [3.468, 3.048, 8.759], [1.444, 8.679, 7.851], [9.773, 5.784, 1.546], [8.52, 8.441, 2.747], [7.86, 2.175, 6.591], [7.778, 1.303, 2.041], [6.442, 9.456, 0.339], [6.451, 6.227, 0.079], [8.064, 1.448, 9.045], [0.99, 3.985, 5.925], [6.908, 6.78, 7.31], [2.516, 9.257, 5.251], [0.855, 7.884, 3.7], [1.117, 4.418, 3.568], [3.36, 0.856, 7.488], [7.281, 4.001, 8.438], [0.38, 6.114, 8.199], [4.502, 4.814, 1.123], [3.57, 0.476, 0.851], [2.307, 2.817, 1.447]], "Si": [[4.264, 2.157, 7.696], [6.003, 8.086, 6.83], [7.443, 9.682, 8.979], [2.182, 3.836, 4.787], [5.225, 6.239, 1.098], [7.144, 2.485, 7.988], [2.227, 1.171, 1.357], [8.182, 2.767, 2.468], [2.227, 7.723, 4.609]]}}, "run_times": ["a learned potential's quench at 7 K/ps in LAMMPS, 4 melts to a run, 4 runs (398 to 401 atoms): 4,048 to 4,113 s each on 4 vCPUs (AMD EPYC).", "a learned potential's quench of 6 small cells in LAMMPS (77 atoms): 215 s on 4 vCPUs (AMD EPYC).", "r²SCAN relaxation, 6 runs (77 atoms): 14 to 59 s each on 16 vCPUs (AMD EPYC, Intel Xeon).", "r²SCAN single point, 6 runs (77 atoms): 7 to 14 s each on 16 vCPUs (AMD EPYC, Intel Xeon).", "HSE06 single point, 6 runs (77 atoms): 19 to 94 s each on 16 vCPUs (AMD EPYC, Intel Xeon)."]}